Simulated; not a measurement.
{"series": "Wet etching by H₂O₂ with HCl, as an oxidant, with 3 further water molecules: Ge–SiH₃, with OH or SiH₃ on the centre", "what_changes": "the number of SiH₃ groups on the centre", "about": "These values are gathered from the members' own records, and the series may have further members that aren't given here. A pair of members is compared in the methods that have both. The methods disagree on it if two put it in opposite orders, each by more than any stated margin, and it's otherwise too close to tell if one is within that margin. Signs are counted likewise. A percentage is null where the mean size is within the margin. Agreement between methods doesn't show that they're right.", "quantities": [{"quantity": "the free-energy barrier at 25 °C, in kJ/mol, as the largest rise from the separate reactants, their complex or an intermediate", "methods_and_checks": ["Each cluster is a free molecule, whose name gives the bond that breaks after a dash, or as atoms 1 and 2 of its SMILES, and one step's rate isn't a film's etch rate. The functionals' values are def2-TZVPD single points by PySCF 2.15.1, in SMD water unless another continuum is named, on B3LYP-D4's structures, which a learned potential proposed, and with B3LYP-D4's vibrations. Any CCSD(T) is Psi4 1.11's DLPNO, with MP2's correction to the basis limit and ωB97M-V's solvation. The separate reactants are the cluster alone, and the etchant with its waters, each at 1 mol/L but for water, which is pure. Every method's barrier is along the path whose top is the lowest found by ωB97M-V, though it may start from a minimum beside that path, and every method's highest free energy is on that same path, which needn't be the lowest by the other methods. These calculations missed their check against measurements. ωB97M-V's barriers are 13 kJ/mol (17%) off on average for molecules in water, and order 49 of 53 clearly different pairs rightly, but its differences are about as far off as the measured ones are large. Against films' etch rates it's 27 kJ/mol (30%) off for Si, Ge and their compounds, and 44 (54%) too low for metals' oxides. It orders only 24 of 35 clear pairs of films rightly, and wrongly makes nitride faster than silica in dilute HF, and Ge slower than Si in H₂O₂.", "In our oxidations by peroxides, ωB97M-V is on average 14 kJ/mol (about 12% of the barrier) above CCSD(T) at 100 highest saddles whose O–O is over 1.7 Å, by up to 49, but on average level with it at 292 shorter ones. So a barrier with a long O–O is probably too high, and its choice between two mechanisms with unlike O–O lengths is unreliable.", "The products' complex is the lowest oxidised form that was found, which may lie further steps beyond the last saddle.", "The etchant's parts start together, and the cost of bringing them together from a dilute bath is left out."], "members": [{"member": "Ge(OH)₃–SiH₃", "note": "Oxidation in several steps. Its zero leaves out the coming together of Cl⁻, H₃O⁺ and H₂O₂ from a dilute bath, whose free energy is +42 kJ/mol by ωB97M-V at 1 mol/L, from three waters round each.", "ωB97M-V": 93.4, "PBE0-D3(BJ)": 74.5, "r²SCAN-D4": 60.7, "LC-ωPBE-D3(BJ)": 109.8, "ωB97M-V in C-PCM": 91.5}, {"member": "Ge(SiH₃)(OH)₂–SiH₃", "note": "Oxidation in several steps. Its zero leaves out the coming together of Cl⁻, H₃O⁺ and H₂O₂ from a dilute bath, whose free energy is +42 kJ/mol by ωB97M-V at 1 mol/L, from three waters round each.", "ωB97M-V": 80.5, "PBE0-D3(BJ)": 84.1, "r²SCAN-D4": 76.7, "LC-ωPBE-D3(BJ)": 112.6, "ωB97M-V in C-PCM": 79.1}, {"member": "Ge(SiH₃)₂(OH)–SiH₃", "note": "Oxidation in several steps. Its zero leaves out the coming together of Cl⁻, H₃O⁺ and H₂O₂ from a dilute bath, whose free energy is +42 kJ/mol by ωB97M-V at 1 mol/L, from three waters round each.", "ωB97M-V": 81.9, "PBE0-D3(BJ)": 81.2, "r²SCAN-D4": 68.8, "LC-ωPBE-D3(BJ)": 116.6, "ωB97M-V in C-PCM": 80.7}, {"member": "Ge(SiH₃)₃–SiH₃", "note": "Oxidation in one step. Its zero leaves out the coming together of Cl⁻, H₃O⁺ and H₂O₂ from a dilute bath, whose free energy is +42 kJ/mol by ωB97M-V at 1 mol/L, from three waters round each.", "ωB97M-V": 137.1, "PBE0-D3(BJ)": 121.1, "r²SCAN-D4": 86.2, "LC-ωPBE-D3(BJ)": 160.4, "ωB97M-V in C-PCM": 139.1}], "agreement": {"margin": 4.0, "all methods": {"on_each_member's_sign": {"agree": 4, "disagree": 0}, "on_each_pair's_order": {"agree": 3, "disagree": 2, "too_close_to_tell": 1}}, "PBE0-D3(BJ) against ωB97M-V": {"on_each_member's_sign": {"agree": 4, "disagree": 0}, "on_each_pair's_order": {"agree": 3, "disagree": 2, "too_close_to_tell": 1}, "mean_difference": -8.0, "mean_absolute_difference_as_percent_of_the_mean_size": 10.0, "mean_absolute_difference_in_changes_between_members_as_percent_of_their_mean_size": 45.7}, "r²SCAN-D4 against ωB97M-V": {"on_each_member's_sign": {"agree": 4, "disagree": 0}, "on_each_pair's_order": {"agree": 3, "disagree": 2, "too_close_to_tell": 1}, "mean_difference": -25.1, "mean_absolute_difference_as_percent_of_the_mean_size": 25.6, "mean_absolute_difference_in_changes_between_members_as_percent_of_their_mean_size": 88.7}, "LC-ωPBE-D3(BJ) against ωB97M-V": {"on_each_member's_sign": {"agree": 4, "disagree": 0}, "on_each_pair's_order": {"agree": 3, "disagree": 1, "too_close_to_tell": 2}, "mean_difference": 26.6, "mean_absolute_difference_as_percent_of_the_mean_size": 27.1, "mean_absolute_difference_in_changes_between_members_as_percent_of_their_mean_size": 35.1}, "ωB97M-V in C-PCM against ωB97M-V": {"on_each_member's_sign": {"agree": 4, "disagree": 0}, "on_each_pair's_order": {"agree": 5, "disagree": 0, "too_close_to_tell": 1}, "mean_difference": -0.625, "mean_absolute_difference_as_percent_of_the_mean_size": 1.7, "mean_absolute_difference_in_changes_between_members_as_percent_of_their_mean_size": 6.6}}}, {"quantity": "the path's highest free energy above the separate reactants at 25 °C, in kJ/mol", "methods_and_checks": ["Each cluster is a free molecule, whose name gives the bond that breaks after a dash, or as atoms 1 and 2 of its SMILES, and one step's rate isn't a film's etch rate. The functionals' values are def2-TZVPD single points by PySCF 2.15.1, in SMD water unless another continuum is named, on B3LYP-D4's structures, which a learned potential proposed, and with B3LYP-D4's vibrations. Any CCSD(T) is Psi4 1.11's DLPNO, with MP2's correction to the basis limit and ωB97M-V's solvation. The separate reactants are the cluster alone, and the etchant with its waters, each at 1 mol/L but for water, which is pure. Every method's barrier is along the path whose top is the lowest found by ωB97M-V, though it may start from a minimum beside that path, and every method's highest free energy is on that same path, which needn't be the lowest by the other methods. These calculations missed their check against measurements. ωB97M-V's barriers are 13 kJ/mol (17%) off on average for molecules in water, and order 49 of 53 clearly different pairs rightly, but its differences are about as far off as the measured ones are large. Against films' etch rates it's 27 kJ/mol (30%) off for Si, Ge and their compounds, and 44 (54%) too low for metals' oxides. It orders only 24 of 35 clear pairs of films rightly, and wrongly makes nitride faster than silica in dilute HF, and Ge slower than Si in H₂O₂.", "In our oxidations by peroxides, ωB97M-V is on average 14 kJ/mol (about 12% of the barrier) above CCSD(T) at 100 highest saddles whose O–O is over 1.7 Å, by up to 49, but on average level with it at 292 shorter ones. So a barrier with a long O–O is probably too high, and its choice between two mechanisms with unlike O–O lengths is unreliable.", "The products' complex is the lowest oxidised form that was found, which may lie further steps beyond the last saddle.", "The etchant's parts start together, and the cost of bringing them together from a dilute bath is left out."], "members": [{"member": "Ge(OH)₃–SiH₃", "ωB97M-V": 36.7, "PBE0-D3(BJ)": 36.4, "r²SCAN-D4": 31.6, "LC-ωPBE-D3(BJ)": 87.8, "ωB97M-V in C-PCM": 27.2}, {"member": "Ge(SiH₃)(OH)₂–SiH₃", "ωB97M-V": 80.5, "PBE0-D3(BJ)": 78.5, "r²SCAN-D4": 71.7, "LC-ωPBE-D3(BJ)": 112.2, "ωB97M-V in C-PCM": 75.7}, {"member": "Ge(SiH₃)₂(OH)–SiH₃", "ωB97M-V": 81.9, "PBE0-D3(BJ)": 81.2, "r²SCAN-D4": 68.8, "LC-ωPBE-D3(BJ)": 116.6, "ωB97M-V in C-PCM": 80.7}, {"member": "Ge(SiH₃)₃–SiH₃", "ωB97M-V": 137.1, "PBE0-D3(BJ)": 121.1, "r²SCAN-D4": 86.2, "LC-ωPBE-D3(BJ)": 160.4, "ωB97M-V in C-PCM": 139.1}], "agreement": {"margin": 4.0, "all methods": {"on_each_member's_sign": {"agree": 4, "disagree": 0}, "on_each_pair's_order": {"agree": 5, "disagree": 0, "too_close_to_tell": 1}}, "PBE0-D3(BJ) against ωB97M-V": {"on_each_member's_sign": {"agree": 4, "disagree": 0}, "on_each_pair's_order": {"agree": 5, "disagree": 0, "too_close_to_tell": 1}, "mean_difference": -4.75, "mean_absolute_difference_as_percent_of_the_mean_size": 5.7, "mean_absolute_difference_in_changes_between_members_as_percent_of_their_mean_size": 16.0}, "r²SCAN-D4 against ωB97M-V": {"on_each_member's_sign": {"agree": 4, "disagree": 0}, "on_each_pair's_order": {"agree": 5, "disagree": 0, "too_close_to_tell": 1}, "mean_difference": -19.5, "mean_absolute_difference_as_percent_of_the_mean_size": 23.2, "mean_absolute_difference_in_changes_between_members_as_percent_of_their_mean_size": 46.8}, "LC-ωPBE-D3(BJ) against ωB97M-V": {"on_each_member's_sign": {"agree": 4, "disagree": 0}, "on_each_pair's_order": {"agree": 5, "disagree": 0, "too_close_to_tell": 1}, "mean_difference": 35.2, "mean_absolute_difference_as_percent_of_the_mean_size": 41.9, "mean_absolute_difference_in_changes_between_members_as_percent_of_their_mean_size": 28.6}, "ωB97M-V in C-PCM against ωB97M-V": {"on_each_member's_sign": {"agree": 4, "disagree": 0}, "on_each_pair's_order": {"agree": 5, "disagree": 0, "too_close_to_tell": 1}, "mean_difference": -3.38, "mean_absolute_difference_as_percent_of_the_mean_size": 5.2, "mean_absolute_difference_in_changes_between_members_as_percent_of_their_mean_size": 12.6}}}]}